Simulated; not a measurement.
{"title": "Diffusion of Sb through ordered TiAlN₂, as an interstitial", "series": ["Guests in ordered TiAlN₂, between the sites", "Sb in conducting nitrides, between the sites"], "method": "Plane-wave PAW DFT in our DFT code, in a neutral periodic cell of the ideal crystal, of fixed size, at 0 K, with no zero-point energy or spin–orbit coupling. The learned potential PET-OMat-S 1.0 proposed starting structures, and gives none of the values. r²SCAN relaxed them with quicker settings: a 2×2×2 k-mesh, a smearing of 0.2 eV, coarser grids, larger cores for a host's late metals, and plane waves that fade out around 390 eV. r²SCAN's energies are single points at those structures, on a 6×6×6 mesh (interpolated from a coarser one) with that cutoff at 510 eV and a search for lower electronic and magnetic states, and are extrapolated from a smearing of 0.1 eV to none. PBEsol, RPBE and optB86b-vdW gave single points on the coarse mesh, with spin only where r²SCAN has moments and with those structures stretched to each one's own lattice, and take r²SCAN's correction for the mesh.", "search": "The potential found 31 forms and tried 139 paths between them. r²SCAN then made 29 relaxations, screened the saddles that could matter by single points, and made 20 climbing-image elastic bands, from bent starts. No saddle's vibrations were calculated. The search lets the guest push out a host atom that stays near, but adds no other defect to the ideal crystal. This is diffusion through the perfect lattice, while in a real film grain boundaries are often much faster.", "definitions": "The migration barrier is the highest saddle of the lowest path found on which the guest can travel without end, over the defect's lowest form. The highest saddle over the guest's own element is the solution energy plus the barrier. The guest comes from rhombohedral Sb. A relaxation volume is by how much the defect would swell the crystal at a fixed shape (which the bulk modulus also assumes), and directions are on the conventional cell's three axes.", "known_errors": "Interstitials' barriers in compounds haven't been checked against measurements. In tests, a final mesh 1.6 times as dense moved 9 barriers by 0.01 eV on average (0.4% of their size, and 0.03 eV at most), and 21 vacancies' formation energies by 0.03 eV on average (1.4% of their size, and 0.13 eV at most). Cells of twice the size moved 14 barriers by 0.09 eV on average (3.0% of their size, and 0.39 eV at most), and 12 vacancies' formation energies by 0.07 eV on average (2.3% of their size, and 0.29 eV at most). VASP in our DFT code's place moved 7 barriers by 0.01 eV on average (0.3% of their size, and 0.02 eV at most), and 4 vacancies' formation energies by 0.01 eV on average (0.3% of their size, and 0.02 eV at most). The search can miss a lower path or form. Of 53 routes that a test searched again, twice as hard and with other potentials, 4 ended with a saddle or a resting form over 0.1 eV lower, and 2 with one that much higher, by up to 23% of the barrier. ", "host": {"name": "ordered TiAlN₂", "structure": "rock salt with its two metals in the γ-LiFeO₂ order, as a model of the random alloy", "space_group": "I4_1/amd (141)", "r²SCAN lattice constants, Å": [4.155, 4.155, 8.316], "r²SCAN bulk modulus, GPa": 278, "supercell": "128 sites, at least 11.75 Å from their images", "formation energy, eV per atom": {"r²SCAN": -1.56, "PBEsol": -1.51, "RPBE": -1.14, "optB86b-vdW": -1.54}, "r²SCAN mean Bader charges, e": {"Ti": 1.85, "Al": 2.54, "N": -2.19}}, "values": {"migration barrier, eV": {"r²SCAN": 2.63, "PBEsol": 2.61, "RPBE": 2.36, "optB86b-vdW": 2.5}, "solution energy, eV": {"r²SCAN": 14.63, "PBEsol": 13.89, "RPBE": 13.33, "optB86b-vdW": 13.86}, "highest saddle over the guest's own element, eV": {"r²SCAN": 17.25, "PBEsol": 16.5, "RPBE": 15.68, "optB86b-vdW": 16.37}, "directions": "That barrier is for travel along [1 0 0] or any equivalent.", "migration barrier within the (0 0 1) plane or any equivalent, eV": {"r²SCAN": 2.88, "PBEsol": 2.68, "RPBE": 2.58, "optB86b-vdW": 2.64}, "migration barrier in all three dimensions, eV": {"r²SCAN": 3.16, "PBEsol": 2.98, "RPBE": 2.79, "optB86b-vdW": 2.91}, "with the guest never resting on a host atom's site": {"lowest such form over the lowest of all, eV": {"r²SCAN": 1.41, "PBEsol": 1.61, "RPBE": 1.28, "optB86b-vdW": 1.42}, "migration barrier from that form, eV": {"r²SCAN": 1.21, "PBEsol": 1.01, "RPBE": 1.08, "optB86b-vdW": 1.08}}, "agreement": "r²SCAN, PBEsol, RPBE and optB86b-vdW put the migration barrier from 2.36 to 2.63 eV, a spread of 10% of r²SCAN's value."}, "rates": {"about": "Each is log₁₀ of a rate in s⁻¹, as ν exp(−E/kT) with that functional's energy. ν is 4.9 THz, the frequency in a sine-shaped well of the limiting hop's r²SCAN height, length and mass. That leaves out the entropy and the number of equivalent hops, which can add two or more decades, and an error of 0.1 eV is 0.75 decades at 400 °C.", "one interstitial's passages over the highest saddle": {"100 °C": {"r²SCAN": -22.8, "PBEsol": -22.6, "RPBE": -19.1, "optB86b-vdW": -21.1}, "400 °C": {"r²SCAN": -7.0, "PBEsol": -6.9, "RPBE": -5.0, "optB86b-vdW": -6.0}, "800 °C": {"r²SCAN": 0.4, "PBEsol": 0.4, "RPBE": 1.6, "optB86b-vdW": 0.9}}}, "the lowest form, in r²SCAN": {"form": "The guest is on a site of N, 0.15 Å from its centre. Empty or shared site: N (2.8 Å from the guest). An atom of N (2.9 Å from the guest) lies off the sites, 1.36 Å from an atom of N. An atom of N (2.9 Å from the guest) lies off the sites, 1.36 Å from an atom of N.", "guest's nearest atoms' distances, Å": {"Al": [2.34, 2.36, 2.39], "Ti": [2.38, 2.42, 2.46], "N": [2.88, 2.89, 2.9, 2.93, 2.96, 3.0, 3.03]}, "guest's Bader charge, e": -1.54, "guest's Bader volume, Å³": 21.4, "guest's moment, μB": 0.0, "relaxation volume, Å³": 35.4, "atoms around the guest (x y z from it, Å)": "Al -0.24 0.37 2.30; Al 2.34 0.20 -0.19; Ti -0.05 -2.34 -0.45; Al -2.38 0.17 -0.18; Ti -0.05 2.41 -0.22; Ti -0.07 0.13 -2.46; N 2.20 0.16 1.85; N -0.05 -1.48 2.49; N -0.05 -2.45 1.54; N -2.24 0.17 1.88; N 2.08 -2.08 -0.32; N -2.16 -2.06 -0.31; N 2.07 0.12 -2.20; N -0.06 2.28 2.06; N -2.16 0.12 -2.19; N 2.07 2.26 -0.27; N -2.15 2.25 -0.27; N -0.05 -1.98 -2.46; N -0.05 2.20 -2.38; Ti 1.93 -1.91 1.92; Ti -2.03 -1.96 1.94"}, "the highest saddle, in r²SCAN": {"on a hop in which": "an atom of Al moves 1.5 Å, the guest moves 1.09 Å and an atom of N moves 1.01 Å", "guest's nearest atoms' distances, Å": {"N": [2.02, 2.18, 2.53], "Al": [2.23], "Ti": [2.33, 2.4, 2.57]}, "guest's Bader charge, e": 0.03, "guest's Bader volume, Å³": 16.5, "guest's moment, μB": 0.0, "relaxation volume, Å³": 38.4, "atoms around the guest (x y z from it, Å)": "N -0.27 -1.53 -1.29; N 0.16 1.24 1.79; Al 0.74 1.83 -1.03; Ti 0.18 -1.06 2.07; Ti -2.15 -0.93 -0.53; N -2.16 1.27 -0.35; Ti 2.34 -0.92 -0.50; N 2.42 1.33 -0.37; N -1.98 -0.88 1.82; Al 0.28 -0.66 -2.75; Al -2.00 1.23 1.67; N 0.16 1.29 -2.65; N 2.24 -0.88 1.79; Al 2.26 1.23 1.66; Al 0.19 -3.10 -0.47; N 0.14 -2.97 1.54; Ti -2.02 1.21 -2.50; N 0.16 3.44 -0.57"}, "path": {"about": "Energies here are r²SCAN's with the quicker settings, over form A, which is the lowest with the final ones. These hops can be repeated without end, and each round advances the guest by 2.08 Å along [1 0 0] on average.", "forms": {"A": {"energy, eV": 0.0, "form": "The guest is on a site of N, 0.15 Å from its centre. Empty or shared site: N (2.8 Å from the guest). An atom of N (2.9 Å from the guest) lies off the sites, 1.36 Å from an atom of N. An atom of N (2.9 Å from the guest) lies off the sites, 1.36 Å from an atom of N."}, "B": {"energy, eV": 1.43, "form": "The guest lies off the sites, 1.42 Å from the nearest. Empty or shared sites: Al (1.5 Å from the guest), Al (1.5 Å from the guest). An atom of Al (2.3 Å from the guest) lies off the sites, 1.79 Å from an atom of N. An atom of Al (2.3 Å from the guest) lies off the sites, 1.79 Å from an atom of N."}, "C": {"energy, eV": 1.55, "form": "The guest lies off the sites, 0.76 Å from the nearest. Empty or shared site: Al (0.8 Å from the guest). An atom of Al (2.3 Å from the guest) lies off the sites, 1.83 Å from an atom of N."}, "D": {"energy, eV": 2.34, "form": "The guest lies off the sites, 0.83 Å from the nearest. Empty or shared sites: N (0.8 Å from the guest), Al (1.5 Å from the guest). An atom of N (2.0 Å from the guest) lies off the sites, 1.81 Å from an atom of Al. An atom of Al (2.2 Å from the guest) lies off the sites, 1.77 Å from an atom of N."}}, "hops": [{"from": "B", "to": "C", "in which": "the guest moves 0.94 Å", "top, eV": 1.86}, {"from": "C", "to": "D", "in which": "an atom of Al moves 1.5 Å, the guest moves 1.09 Å and an atom of N moves 1.01 Å", "top, eV": 2.64}, {"from": "D", "to": "C", "in which": "the guest moves 0.93 Å and an atom of N moves 0.88 Å", "top, eV": 2.36}, {"from": "C", "to": "B", "in which": "the guest moves 0.94 Å", "top, eV": 1.86}]}, "run_times": ["r²SCAN relaxation of the perfect supercell, in our DFT code (128 atoms): 61 s on 16 vCPUs (AMD EPYC).", "r²SCAN single points at the full cutoff, on the fine mesh with a search for lower electronic states, and on the coarse mesh, in our DFT code (128 atoms): 960 s on 16 vCPUs (AMD EPYC).", "single points in PBEsol, RPBE, optB86b-vdW, in our DFT code (128 atoms): 77 s on 8 vCPUs (AMD EPYC).", "relaxations of a reference crystal or molecule in each functional, in our DFT code, 10 runs (1 to 8 atoms): 6 to 107 s each on 8 vCPUs (AMD EPYC, Intel Xeon).", "a search for forms and paths with the learned potential PET-OMat-S 1.0, which only proposes structures, 2 runs (129 atoms): 1,895 to 2,376 s each on 8 vCPUs (Intel Xeon).", "a stretch of the search for the lowest path, which is many r²SCAN relaxations and elastic bands, in our DFT code (129 atoms): 383 s on one H100.", "r²SCAN single points at the full cutoff, on the fine mesh with a search for lower electronic states, and on the coarse mesh, in our DFT code, 8 runs (129 atoms): 38 to 77 s each on one H100.", "single points in PBEsol, RPBE, optB86b-vdW, in our DFT code (129 atoms): 59 s on one H100."]}